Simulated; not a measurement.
{"formula": "La2TiRh4Si3", "space_group": "P-4m2", "property": "Bader charges", "method": {"name": "r²SCAN, with Bader's analysis of the density", "program": "our DFT code", "known_error": "In our tests on over 100 crystals, our DFT code's and VASP's mean charges of an element differed by 0.01 e in the median, and by about 0.3 e at most, in perchlorates, where our DFT code's match a calculation with all the electrons."}, "notes": ["Sites are numbered by element in the order of the structure's list, and are given only where an element's atoms differ by 0.05 e or more.", "A Bader charge is not an oxidation state: in a salt it's usually smaller, and in an alloy it also counts how the atoms share the space.", "Our own script averages the atoms' charges, and gives any maximum of the density on a bond between two like atoms of a non-metal or metalloid to those atoms.", "Electrons between the atoms, as in an electride, count as an atom's unless the density has a maximum there."], "structure": {"cell": {"a": 4.146, "c": 10.414}, "sites": [["La", "2g", 0, 0.5, 0.253], ["Ti", "1a", 0, 0, 0], ["Rh", "1c", 0.5, 0.5, 0.5], ["Rh", "1d", 0, 0, 0.5], ["Rh", "2g", 0, 0.5, 0.8621], ["Si", "1b", 0.5, 0.5, 0], ["Si", "2g", 0, 0.5, 0.6205]], "relaxed_in": "r²SCAN", "starting_structure": "a guess, made by putting other elements into another crystal's structure, and relaxing or resizing it with learned potentials"}, "values": {"mean_charges_e": {"La": 1.53, "Ti": 1.3, "Rh": -1.2, "Si": 0.15}, "charges_of_unlike_sites_e": {"Rh1": -0.94, "Rh2": -0.97, "Rh3": -1.44, "Si1": -0.14, "Si2": 0.29}, "mean_basin_volumes_Å3": {"La": 20.3, "Ti": 11.0, "Rh": 20.7, "Si": 14.9}}, "ground_state": {"method": "r²SCAN", "program": "our DFT code", "energy_above_hull_meV_per_atom": 0, "magnetic_order": "none"}, "run_times": {"this_property": ["Our DFT code, r²SCAN single point with Bader charges (10 atoms, 486 k-points): 47 s on 4 vCPUs (AMD EPYC)."]}}